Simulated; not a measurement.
{"property": "nucleation of a metal on a surface: a small cluster, flat against heaped", "metal": "Ni", "atoms": 5, "substrate": "bare monoclinic HfO₂(-111)", "series": ["Ni clusters on bare monoclinic HfO₂(-111), by the number of atoms", "Clusters of 5 atoms on bare monoclinic HfO₂(-111), by the metal", "Clusters of 5 Ni atoms, by the substrate"], "slab": "The slab was cut from the bulk crystal, with 3 trilayers, of which the lowest is held. Its back is bare and relaxed. Its cell has 108 atoms.", "method": "Plane-wave PAW DFT, with a dipole correction, a 2×2 k-mesh and 0.03 eV of Gaussian smearing, from which the energies are extrapolated to none. r²SCAN+rVV10 (cutoff 570 eV) chose the structures. PBEsol (510 eV) and rev-vdW-DF2 (510 eV) relaxed those again wherever they give a value, with no wider search. All are on r²SCAN+rVV10's lattice. In the DFT code each final energy had a search for lower electronic states with collinear spins, which doesn't try every magnetic order. There is no spin–orbit, zero-point or thermal term, and no vibrations were calculated. The free atom is in each method's lowest state, which needn't be the real atom's.", "search": "The learned potentials PET-MAD-S v1.6.0 and PET-OMat-S v1.0.0 (with D3) and a third one relaxed 490 random, grown and altered starts, and any that split or came within 4.3 Å of its periodic image was dropped. r²SCAN+rVV10 at 450 eV on a 1×1 k-mesh shifted off Γ began to relax 24 of their low structures, and went on with 8, of which 3 had the full settings. A potential also chose some of the relaxations' steps, but every structure here ends on DFT's own forces (at most 0.06 eV/Å, or 0.08 in the other relaxed methods).", "definitions": "A cluster is heaped if an atom sits on top of others, or stands over 1.2 Å above one and clearly further from the slab, so an upright one counts. Any other is called flat, and can be tilted, puckered or even three-dimensional. Either may be a saddle. One under which a bond of the slab has parted counts apart, as reacted. Reactions, alloying and defects weren't searched for. But for their difference, the energies are of the lower of flat and heaped, and a positive binding is a gain.", "known_errors": "This method missed our own marks against measurements. In r²SCAN+rVV10, dimers' binding on metals had a median error of 47% (0.09 eV; always guessing the measured median gives 34%), too strong in 6 of 14, with the right sign in 10 of 11 changes over 0.1 eV. Lone atoms' binding, nearly all on metals, had a median error of 26% (0.53 eV; always guessing the measured median gives 15%), too strong in 21 of 26, with the right sign in 48 of 62 changes over 0.1 eV. Whether the flat cluster of six is the lower gave the observed wetting in 50 of 59 pairs, and wrongly said 'wets' in 9 and 'does not wet' in 0, while guessing that metals alone are wetted gets 50. No nitride, silica or passivated face was among these. A search of twice the effort from another seed, on 25 random pairs of this sort, ended over 0.1 eV lower for 8 of 129 structures and as much higher for 1 (by at most 1.2 eV, or 11% of that one's binding against free atoms). It found 6 forms that the first hadn't, and missed 3. With a denser mesh (and a metal one layer thicker) or a wider sheet, the binding per atom of 12 clusters of four against free atoms moved by at most 0.09 eV (2%). Heaped less flat moved by at most 0.11 eV (10% of its mean size), but for one case whose new search missed the lowest heap, by 2.0 eV.", "doubts": ["Some of these results are doubtful; see the notes after them."], "energies_eV": {"heaped less flat, for the whole cluster (positive if flat is lower)": {"r²SCAN+rVV10": -0.34, "PBEsol": -0.81, "rev-vdW-DF2": -0.68}, "binding per atom, against lone adatoms": {"r²SCAN+rVV10": 1.14, "PBEsol": 1.51, "rev-vdW-DF2": 1.44}, "binding of the last atom, against a lone adatom": {"r²SCAN+rVV10": 1.66, "PBEsol": 2.2, "rev-vdW-DF2": 1.98}, "energy per atom over the bulk metal": {"r²SCAN+rVV10": 1.53, "PBEsol": 1.55, "rev-vdW-DF2": 1.44}, "binding per atom, against free atoms": {"r²SCAN+rVV10": 3.32, "PBEsol": 3.91, "rev-vdW-DF2": 3.44}, "binding against two clusters, of 3 and 2 atoms": {"r²SCAN+rVV10": 1.57, "PBEsol": 2.48, "rev-vdW-DF2": 2.26}}, "agreement_on_the_sign": {"heaped less flat, for the whole cluster (positive if flat is lower)": "all 3 methods agree", "binding per atom, against lone adatoms": "all 3 methods agree"}, "structures_in_r²SCAN+rVV10": {"surface_cell_ang": [[11.87, 0.0], [-4.94, 11.03]], "flat": {"shape": "planar", "raised_atoms": 0, "distances_between_neighbours_ang": [2.24, 2.27, 2.3, 2.31, 2.31, 2.38, 2.6], "each_atom's_nearest_in_the_slab_ang": ["O 1.92", "Hf 2.68, O 2.84", "O 1.87", "O 2.01", "O 1.92"], "heights_over_the_clean_slab's_highest_atom_but_H_ang": [0.98, 1.13, 0.98, 0.72, 0.82], "largest_move_of_a_slab_atom_but_H_ang": 0.66, "bader_charge_e": 0.32, "atoms'_Hirshfeld_moments_muB": [1.1, 0.0, 1.0, 0.7, 1.1], "moment_of_the_cell_muB": 4.0, "highest_filled_and_lowest_empty_level_on_the_mesh_from_the_vacuum_eV": [-4.51, -3.87], "binding_within_the_cluster_lifted_off_and_frozen_eV": 9.92, "binding_of_that_frozen_cluster_to_the_slab_eV": 6.32, "distance_to_its_periodic_image_ang": 7.7, "atoms_from_its_middle_ang": ["Ni 1.50 -0.89 0.06", "Ni -0.66 -0.11 0.21", "Ni -0.29 -2.35 0.06", "Ni 1.00 1.43 -0.21", "Ni -1.55 1.92 -0.11"], "nearest_slab_atoms_ang": ["O -1.26 -3.64 -0.88", "O -0.77 3.47 -0.94", "O 2.49 -1.17 -1.57", "O 2.19 2.67 -1.24", "O -3.42 2.72 -1.41", "Hf 0.27 -0.60 -2.26", "Hf 0.39 2.71 -2.49", "Hf -2.81 0.53 -2.08", "O -0.91 1.17 -2.72", "O -1.67 -1.24 -2.20", "Hf 3.43 0.79 -1.80", "O 1.61 0.89 -3.08", "O 0.77 -2.64 -2.85", "Hf -2.24 4.51 -1.89", "Hf -2.91 -2.86 -1.88", "Hf -0.23 -4.58 -2.43", "O 1.60 -4.70 -1.41"]}, "heaped": {"shape": "three-dimensional", "raised_atoms": 1, "distances_between_neighbours_ang": [2.26, 2.26, 2.28, 2.28, 2.33, 2.34, 2.35, 2.36, 2.91], "each_atom's_nearest_in_the_slab_ang": ["O 1.90", "O 2.03, O 2.04", "O 1.87", "O 1.96", "O 3.82"], "heights_over_the_clean_slab's_highest_atom_but_H_ang": [0.92, 0.46, 1.0, 0.83, 2.41], "largest_move_of_a_slab_atom_but_H_ang": 0.42, "bader_charge_e": 0.32, "atoms'_Hirshfeld_moments_muB": [0.2, 0.7, 0.5, 0.5, 0.5], "moment_of_the_cell_muB": 2.0, "highest_filled_and_lowest_empty_level_on_the_mesh_from_the_vacuum_eV": [-3.95, -3.37], "binding_within_the_cluster_lifted_off_and_frozen_eV": 10.78, "binding_of_that_frozen_cluster_to_the_slab_eV": 5.8, "distance_to_its_periodic_image_ang": 9.5, "atoms_from_its_middle_ang": ["Ni 1.13 -1.00 -0.21", "Ni -1.01 0.93 -0.66", "Ni 1.26 1.28 -0.12", "Ni -1.21 -1.30 -0.29", "Ni -0.18 0.08 1.29"], "nearest_slab_atoms_ang": ["O 1.93 2.43 -1.44", "O 2.09 -1.67 -1.70", "O -1.91 -1.68 -2.08", "O -1.21 0.71 -2.67", "O -1.09 2.91 -1.12", "Hf 0.06 -1.09 -2.50", "Hf 0.14 2.32 -2.65", "Hf 3.15 0.32 -1.92", "Hf -3.18 0.09 -2.26", "O -1.66 -4.18 -1.11", "O -3.76 2.16 -1.68", "O 1.31 0.48 -3.24", "Hf -3.21 -3.36 -2.04", "O -4.33 -1.51 -1.58"]}}, "lone_adatom": {"binding_against_the_free_atom_eV": {"r²SCAN+rVV10": 2.17, "PBEsol": 2.4, "rev-vdW-DF2": 1.99}, "in_r²SCAN+rVV10": {"each_atom's_nearest_in_the_slab_ang": ["O 1.93, O 2.07"], "heights_over_the_clean_slab's_highest_atom_but_H_ang": [0.66], "largest_move_of_a_slab_atom_but_H_ang": 0.18, "bader_charge_e": 0.13, "atoms'_Hirshfeld_moments_muB": [1.6], "moment_of_the_cell_muB": 2.0, "highest_filled_and_lowest_empty_level_on_the_mesh_from_the_vacuum_eV": [-4.44, -2.92]}}, "free_atom's_unpaired_electrons": {"r²SCAN+rVV10": 2.0, "PBEsol": 2.0, "rev-vdW-DF2": 2.0, "HSE06+D3(BJ)": 2.0}, "bulk_metal_cohesive_energy_eV": {"r²SCAN+rVV10": 4.85, "PBEsol": 5.46, "rev-vdW-DF2": 4.88}, "clean_slab_in_r²SCAN+rVV10": {"band_edges_from_the_vacuum_on_a_2x2_mesh_through_Gamma_eV": [-6.84, -2.35]}, "other_runs": "Those of the lone adatom, the clean slab and the other references are in this pair's record of two atoms, and each smaller cluster's in its own.", "notes_on_the_results": {"doubts": ["With 1 Ni a reacted structure lies lower in r²SCAN+rVV10, so the intact ones that the energies use are only metastable.", "The program questioned the state or energy of the heaped cluster in r²SCAN+rVV10 (unconfirmed_state) and the free atom in rev-vdW-DF2 (unconfirmed_state)."]}, "run_times": ["relaxations with a learned potential, and not DFT, 5 runs (113 atoms): 2 to 30 s each on one shared H100.", "search for a cluster's structures on the learned potential PET-MAD-S v1.6.0 (113 atoms): 635 s on 8 vCPUs (AMD EPYC).", "search for a cluster's structures on the learned potential PET-OMat-S v1.0.0 (113 atoms): 488 s on 8 vCPUs (AMD EPYC).", "r²SCAN+rVV10 points of a first look at a cluster, in the DFT code, 13 runs (113 atoms): 206 to 634 s each on 8 vCPUs (AMD EPYC, Intel Xeon).", "r²SCAN+rVV10 points of a first look at a cluster (first steps chosen on PET-MAD-S v1.6.0, corrected to them), in the DFT code, 4 runs (113 atoms): 238 to 445 s each on 8 vCPUs (AMD EPYC).", "r²SCAN+rVV10 points of a first look at a cluster (first steps chosen on PET-OMat-S v1.0.0, corrected to them), in the DFT code, 7 runs (113 atoms): 281 to 864 s each on 8 vCPUs (AMD EPYC, Intel Xeon).", "r²SCAN+rVV10 points that relax a cluster, in the DFT code, 4 runs (113 atoms): 367 to 552 s each on 8 vCPUs (AMD EPYC, Intel Xeon).", "r²SCAN+rVV10 points that relax a cluster (first steps chosen on PET-OMat-S v1.0.0, corrected to them), in the DFT code, 2 runs (113 atoms): 410 to 417 s each on 8 vCPUs (AMD EPYC, Intel Xeon).", "r²SCAN+rVV10 points that relax a cluster (first steps chosen on PET-MAD-S v1.6.0, corrected to them), in the DFT code, 2 runs (113 atoms): 213 to 369 s each on 8 vCPUs (AMD EPYC).", "r²SCAN+rVV10 points that relax a cluster, with the search for lower states, in the DFT code, 2 runs (113 atoms): 2,644 to 5,484 s each on 16 vCPUs (AMD EPYC, Intel Xeon).", "r²SCAN+rVV10 points that relax a cluster, with the search for lower states (first steps chosen on PET-MAD-S v1.6.0, corrected to them), in the DFT code (113 atoms): 7,363 s on 16 vCPUs (Intel Xeon).", "PBEsol points that relax a cluster, with the search for lower states, in the DFT code, 2 runs (113 atoms): 3,613 to 11,242 s each on 16 vCPUs (Intel Xeon).", "rev-vdW-DF2 points that relax a cluster, with the search for lower states, in the DFT code (113 atoms): 1,652 s on 16 vCPUs (AMD EPYC).", "r²SCAN+rVV10 single points of a cluster lifted off its slab, with the search for lower states, in the DFT code, 2 runs (5 atoms): 610 to 2,297 s each on 8 vCPUs (Intel Xeon).", "PBEsol points that relax a cluster, with the search for lower states (first steps chosen on PET-MAD-S v1.6.0, corrected to them), in the DFT code (113 atoms): 2,526 s on 16 vCPUs (Intel Xeon Platinum 8375C).", "rev-vdW-DF2 points that relax a cluster, with the search for lower states (first steps chosen on PET-MAD-S v1.6.0, corrected to them), in the DFT code (113 atoms): 1,519 s on 16 vCPUs (Intel Xeon 6975P-C)."]}